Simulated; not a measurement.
{"formula": "Ta2PtTe7", "space_group": "C2/m", "property": "Bader charges", "method": {"name": "r²SCAN+rVV10, with Bader's analysis of the density", "program": "our DFT code", "known_error": "In our tests on over 100 crystals, our DFT code's and VASP's mean charges of an element differed by 0.01 e in the median, and by about 0.3 e at most, in perchlorates, where our DFT code's match a calculation with all the electrons."}, "notes": ["Sites are numbered by element in the order of the structure's list, and are given only where an element's atoms differ by 0.05 e or more.", "A Bader charge is not an oxidation state: in a salt it's usually smaller, and in an alloy it also counts how the atoms share the space.", "Our own script averages the atoms' charges, and gives any maximum of the density on a bond between two like atoms of a non-metal or metalloid to those atoms.", "Electrons between the atoms, as in an electride, count as an atom's unless the density has a maximum there.", "The values leave out spin–orbit coupling."], "values": {"mean_charges_e": {"Pt": -0.61, "Ta": 1.41, "Te": -0.31}, "charges_of_unlike_sites_e": {"Te1": -0.44, "Te2": -0.2, "Te3": -0.61, "Te4": 0.08, "Te5": -0.55, "Te6": -0.38, "Te7": -0.09}, "mean_basin_volumes_Å3": {"Pt": 20.3, "Ta": 15.0, "Te": 32.4}}, "structure": {"cell": {"a": 15.624, "b": 3.766, "c": 20.128, "beta": 110.53}, "sites": [["Pt", "4i", 0.1897, 0, 0.2029], ["Ta", "4i", 0.2693, 0, 0.9052], ["Ta", "4i", 0.3503, 0, 0.6054], ["Te", "4i", 0.0245, 0, 0.4155], ["Te", "4i", 0.0689, 0, 0.2861], ["Te", "4i", 0.1463, 0, 0.9852], ["Te", "4i", 0.2384, 0, 0.6975], ["Te", "4i", 0.2964, 0, 0.448], ["Te", "4i", 0.3501, 0, 0.1775], ["Te", "4i", 0.4248, 0, 0.8772]], "relaxed_in": "r²SCAN+rVV10", "starting_structure": "a guess, made by putting other elements into another crystal's structure, and relaxing or resizing it with learned potentials"}, "ground_state": {"method": "r²SCAN+rVV10", "program": "our DFT code", "energy_above_hull_meV_per_atom": 8, "magnetic_order": "none"}, "run_times": {"this_property": ["Our DFT code, r²SCAN+rVV10 single point with Bader charges (20 atoms, 225 k-points): 39 s on 16 vCPUs (AMD EPYC)."]}}